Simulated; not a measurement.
{"material": "Pm-3m LaPb₃(100) on R-3c Al₂O₃(01-12)", "family": "metals on semiconductors and insulators", "design": {"substrate": "Al2O3", "film": "LaPb3", "fit": 1}, "method": "One abrupt interface between two stoichiometric slabs in vacuum, at 0 K, with the film strained to the substrate. Indices are on the axes of each space group's standard setting. Each crystal was relaxed beforehand in r²SCAN+rVV10 in VASP. The learned potential PET-MAD ranked its faces and endings, and with D3 chose the arrangement, and but for magnetic metals and some other magnets set the film's thinning and inner displacements and each slab's far face, which DFT holds as they are. r²SCAN+rVV10 in our DFT code (PAW, 480 eV, dipole correction) relaxed up to 6 Å on each side of the interface, and the same atoms of each slab alone, for up to three pairs of endings. The values are those of the pair with the highest work of separation less the cost of its two cuts, which is the potential's less what the bare slabs gain in DFT. Band edges are those of the unstrained bulk crystals in HSE06, plus any spin–orbit shift from r²SCAN in VASP, lined up by the atoms' potentials in each slab's middle, and followed to the interface along any field there.", "check_against_measurements": {"summary": "The barriers were compared with published measurements on 249 pairs, whatever face was measured and with a pair's two barriers related by its measured gap, and were 0.45 eV off for electrons and 0.53 for holes (root mean square), with the largest misses on wide gaps. Their differences between two substrates under one metal beat predicting none, though for electrons only narrowly without the gaps of over 5 eV, but those between two metals on one substrate didn't: they were 0.44 eV off against 0.38, though 70% of those measured at 0.2 eV or more had the right sign. The works were compared with those of 62 pairs, mostly from liquid drops on ceramics or glass and then raised by 28% (the median by which the solid metals' calculated surface energies exceed their liquids' measured surface tensions), and were 0.76 J/m² too high on average, most of all on nitrides, SiC and diamond, and their differences were worse than predicting none (1.04 against 0.54 J/m²). The dipole is unchecked. Where two metals' barriers were calculated to differ by 0.65 eV or more, the measured difference was typically a third of that, so a ranking of metals is the calculation's, and may not hold in real contacts. The 25 electron barriers that were calculated at 0.6 eV or less, with 1.5 eV or more for holes, were 0.5 eV too low on average. About a fifth of the library was added after this comparison: most of its magnets, ordered alloys and semimetals, every crystal of over 24 atoms, and those with Pr, Nd or a noble gas. Eleven electron barriers with those metals, seven of them Cr's, were then 0.77 eV off, or 0.43 without Cr on BN, which was 2.2 eV too low. Three more were stopped unfinished.", "properties": {"electron barrier": {"bar": "missed, with an error in a change of substrate of 0.63 eV, against a bar of 0.40 and 1.31 for predicting no change", "least_change_taken_as_resolved": "0.65 eV"}, "hole barrier": {"bar": "missed, with an error in a change of substrate of 0.80 eV, against a bar of 0.40 and 1.71 for predicting no change", "least_change_taken_as_resolved": "0.8 eV"}}, "failed": {"a barrier's change between two metals on one substrate": "an error of 0.44 eV, against a bar of 0.40 and 0.38 for predicting no change", "work of separation": "an error in a change of 1.04 J/m², against a bar of 0.45 and 0.54 for predicting no change"}}, "known_limit": "Against measurements of liquid metals on crystals with a gap, this method's works of separation did worse than predicting no change. They are those of ideal, clean faces, and can be many times the measured ones, above all on diamond, SiC and nitrides. Our DFT code often warns that a k-mesh, which is shifted off Γ, lacks the crystal's symmetry. For 107 bulk crystals with that warning, the HSE06 gaps were within 0.1 eV of VASP's. Its effect on the slabs is untested.", "warnings": ["Nothing tests how far the two crystals would react in time, or whether this interface could be grown. Other faces, endings or oxygen contents can give very different values."], "substrate": {"formula": "Al2O3", "space_group": "R-3c", "lattice_lengths_A": [4.749, 4.749, 12.952], "face": "(01-12)", "cells_in_the_ending": 1, "outer_planes_before_relaxing": "O₂, Al₂ at 0.4 Å, O₂ at 1.1 Å, Al₂ at 1.8 Å", "on_the_relaxed_bare_face": "each element's outermost atom lies at a depth of 0.0 Å for O and 0.4 Å for Al", "hse06_gap_eV": 8.2, "r2scan_rvv10_gap_without_spin_orbit_coupling_eV": 7.18, "spin_orbit_coupling_included": false, "bare_ionisation_energy_eV": 8.26, "bare_electron_affinity_eV": 0.06}, "film": {"formula": "LaPb3", "space_group": "Pm-3m", "lattice_lengths_A": [4.921, 4.921, 4.921], "face": "(100)", "cells_in_the_ending": 1, "outer_planes_before_relaxing": "LaPb, Pb₂ at 2.5 Å", "on_the_relaxed_bare_face": "each element's outermost atom lies at a depth of 0.0 Å for Pb and 0.3 Å for La", "note": "The lattice lengths are the unstrained crystal's, and the bare levels the strained film's.", "bare_work_function_eV": 3.36}, "fit": "1 cell of LaPb₃(100) on 1 of Al₂O₃(01-12), with [001] along [2-1-10], in 24.3 Å² and 62 atoms; the film is strained by +3.9% and −3.5% in the plane and −0.4% along its normal", "values": {"electron_barrier_eV": 3.13, "hole_barrier_eV": 5.07, "work_of_separation_J_per_m2": 1.37, "shortest_distance_across_A": 2.59, "interface_dipole_eV": 0.17}, "standard_errors": {}, "definitions": {"electron_barrier_eV": "The substrate's conduction edge less the Fermi level.", "hole_barrier_eV": "The Fermi level less the substrate's valence edge.", "work_of_separation_J_per_m2": "The energy to part the interface into two relaxed slabs, with the film still strained.", "shortest_distance_across_A": "The shortest distance between an atom of the substrate and one of the film.", "interface_dipole_eV": "How far joining raises the film's levels against the substrate's, from where a common vacuum level puts them."}, "search": ["the learned potential PET-MAD, with D3's dispersion, relaxed 32 placings of 2 pairs of endings, and has a work of separation of 1.31 J/m² for this one", "Al₂O₃ ends, before relaxing and in one cell of its face, in O₂, Al₂ at 0.4 Å, O₂ at 1.1 Å, Al₂ at 1.8 Å", "LaPb₃ ends, before relaxing and in one cell of its face, in LaPb, Pb₂ at 2.5 Å"], "other_endings": ["in the same DFT with LaPb₃ ending in Pb₂, LaPb at 2.5 Å, which ranks 0.87 J/m² behind: electron barrier 3.73 eV, hole barrier 4.47 eV, dipole +0.35 eV and work of separation 0.51 J/m², with a bare work function of 4.14 eV for LaPb₃ and Pb–O nearest across (its joined cell's furthest atom, of Pb, moved 0.21 Å)"], "bonding": "shortest distance across 2.59 Å (La–O, the film's atom first); contacts within 1.17 times their covalent radii and 0.7 Å of both atoms' shortest: La–O 8.2 per nm² at 2.59–2.62 Å, Pb–Al 4.1 per nm² at 3.07 Å, La–Al 4.1 per nm² at 3.14 Å", "structure": {"cell_A": [[4.749, 0.0, 0.0], [0.0, 5.115, 0.0], [0.0, 0.0, 44.8]], "symbols": "O O Al Al O O Al Al O O O O Al Al O O Al Al O O O O Al Al O O Al Al O O O O Al Al O O Al Al O O O O Al Al O O Al Al O O Pb Pb La Pb Pb Pb La Pb Pb Pb La Pb", "substrate_atoms": 50, "positions_from_the_learned_potential_A": [[3.14, 1.02, 7.09], [3.98, 3.57, 7.1], [4.61, 0.12, 7.5], [2.51, 2.68, 7.5], [1.44, 4.15, 8.01], [0.93, 1.6, 8.01], [2.36, 0.47, 8.78], [0.02, 3.03, 8.78], [4.01, 4.85, 9.23], [3.11, 2.29, 9.23], [0.74, 3.12, 10.51], [1.64, 0.56, 10.51], [2.38, 2.35, 10.9], [4.75, 4.91, 10.9], [3.83, 1.23, 11.6], [3.29, 3.79, 11.6], [0.0, 2.68, 12.31], [2.37, 0.12, 12.31], [1.65, 1.91, 12.67], [0.73, 4.47, 12.67], [3.1, 0.21, 14.01], [4.02, 2.76, 14.01], [4.75, 4.55, 14.37], [2.37, 2.0, 14.37], [1.45, 3.44, 15.07], [0.92, 0.88, 15.07], [2.37, 4.88, 15.78], [0.0, 2.32, 15.78], [4.02, 4.11, 16.14], [3.1, 1.56, 16.14], [0.73, 2.41, 17.48], [1.65, 4.97, 17.48], [2.37, 1.64, 17.84], [4.75, 4.2, 17.84], [3.83, 0.53, 18.55], [3.29, 3.08, 18.55], [0.0, 1.97, 19.25], [2.37, 4.53, 19.24], [1.64, 1.2, 19.63], [0.73, 3.76, 19.63], [3.1, 4.61, 20.92], [4.03, 2.04, 20.95], [4.74, 3.84, 21.32], [2.4, 1.28, 21.33], [1.46, 2.71, 22.06], [0.95, 0.15, 22.11], [2.41, 4.18, 22.66], [4.72, 1.67, 22.77], [3.98, 3.36, 23.05], [3.21, 0.72, 23.11], [1.73, 4.6, 37.61], [4.11, 2.06, 37.71], [4.1, 4.61, 34.92], [1.73, 2.06, 35.41], [1.73, 4.62, 32.58], [4.11, 2.06, 32.58], [4.11, 4.62, 30.13], [1.73, 2.06, 30.13], [1.75, 4.58, 27.69], [4.15, 2.04, 27.68], [4.12, 4.56, 25.26], [1.65, 2.01, 25.33]], "relaxed_positions_A": [[3.14, 1.02, 7.09], [3.98, 3.57, 7.1], [4.61, 0.12, 7.5], [2.51, 2.68, 7.5], [1.44, 4.15, 8.01], [0.93, 1.6, 8.01], [2.36, 0.47, 8.78], [0.02, 3.03, 8.78], [4.01, 4.85, 9.23], [3.11, 2.29, 9.23], [0.74, 3.12, 10.51], [1.64, 0.56, 10.51], [2.38, 2.35, 10.9], [4.75, 4.91, 10.9], [3.83, 1.23, 11.6], [3.29, 3.79, 11.6], [0.0, 2.68, 12.31], [2.37, 0.12, 12.31], [1.65, 1.91, 12.67], [0.73, 4.47, 12.67], [3.1, 0.21, 14.01], [4.02, 2.76, 14.01], [4.75, 4.55, 14.37], [2.37, 2.0, 14.37], [1.45, 3.44, 15.07], [0.92, 0.88, 15.07], [2.37, 4.88, 15.78], [0.0, 2.32, 15.78], [4.02, 4.11, 16.14], [3.1, 1.56, 16.14], [0.73, 2.41, 17.48], [1.65, 4.97, 17.48], [2.37, 1.64, 17.84], [4.75, 4.2, 17.84], [3.83, 0.53, 18.54], [3.29, 3.08, 18.54], [0.0, 1.97, 19.26], [2.37, 4.53, 19.24], [1.65, 1.2, 19.63], [0.73, 3.76, 19.63], [3.1, 4.6, 20.92], [4.03, 2.04, 20.95], [4.74, 3.85, 21.33], [2.39, 1.27, 21.34], [1.46, 2.71, 22.06], [0.94, 0.16, 22.09], [2.41, 4.18, 22.66], [4.72, 1.68, 22.76], [4.0, 3.39, 23.06], [3.19, 0.74, 23.1], [1.67, 4.73, 37.67], [4.05, 2.19, 37.77], [4.04, 4.74, 34.97], [1.67, 2.18, 35.47], [1.67, 4.74, 32.64], [4.05, 2.18, 32.64], [4.05, 4.74, 30.19], [1.67, 2.18, 30.19], [1.68, 4.66, 27.74], [4.11, 2.17, 27.72], [4.05, 4.71, 25.29], [1.63, 2.18, 25.29]], "largest_force_eV_per_A": 0.063}, "run_times": ["structure search with the learned potential PET-MAD and D3 (62 atoms): 144 s on 16 vCPUs (AMD EPYC).", "r²SCAN+rVV10 potentials and edges of a bulk crystal in our DFT code (10 atoms): 8 s on 16 vCPUs (AMD EPYC).", "HSE06 band edges of a bulk crystal in our DFT code (10 atoms): 20 s on 16 vCPUs (Intel Xeon).", "r²SCAN+rVV10 relaxation of a slab in our DFT code, 5 runs (12 to 62 atoms): 15 to 202 s each on 16 vCPUs (AMD EPYC, Intel Xeon).", "r²SCAN+rVV10 single point of a slab in our DFT code, 5 runs (12 to 62 atoms): 19 to 125 s each on 16 vCPUs (Intel Xeon)."]}